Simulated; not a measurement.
{"formula": "Fr2Na2IrO4", "space_group": "C2/m", "property": "Bader charges", "method": {"name": "r²SCAN, with Bader's analysis of the density", "program": "our DFT code", "known_error": "In our tests on over 100 crystals, our DFT code's and VASP's mean charges of an element differed by 0.01 e in the median, and by about 0.3 e at most, in perchlorates, where our DFT code's match a calculation with all the electrons."}, "notes": ["A Bader charge is not an oxidation state: in a salt it's usually smaller, and in an alloy it also counts how the atoms share the space.", "Our own script averages the atoms' charges, and gives any maximum of the density on a bond between two like atoms of a non-metal or metalloid to those atoms.", "The values leave out spin–orbit coupling.", "The remaining notes are on the crystal's structure and ground state.", "Nearly all the compounds of Fr from which the hull is built are copies of like elements' compounds, so a missing competing phase is likelier than usual.", "With spin–orbit coupling a gap in r²SCAN is usually too narrow, so it needn't be nearer the real one than the gap without.", "The magnetic orders were compared without spin–orbit coupling, which is strong on Ir, and can change which is lowest.", "r²SCAN can choose the wrong magnetic order, or give one to a crystal that really has none."], "caution": "The crystal's structure or ground state is in some doubt; see the notes after the results.", "structure": {"cell": {"a": 12.135, "b": 5.985, "c": 9.748, "beta": 104.57}, "sites": [["Fr", "4i", 0.1634, 0, 0.3623], ["Fr", "4i", 0.1717, 0, 0.7448], ["Na", "4i", 0.2842, 0, 0.0757], ["Na", "4i", 0.476, 0, 0.8443], ["Ir", "2a", 0, 0, 0], ["Ir", "2d", 0, 0.5, 0.5], ["O", "4i", 0.3781, 0, 0.592], ["O", "4i", 0.3961, 0, 0.3142], ["O", "8j", 0.1151, 0.227, 0.0256]], "relaxed_in": "r²SCAN", "starting_structure": "a guess, made by putting other elements into another crystal's structure, with its cell estimated from like compounds, by learned potentials and a fit to DFT's volumes"}, "values": {"mean_charges_e": {"Fr": 0.82, "Na": 0.87, "Ir": 1.37, "O": -1.19}, "mean_basin_volumes_Å3": {"Fr": 35.2, "Na": 8.5, "Ir": 19.9, "O": 16.0}}, "ground_state": {"method": "r²SCAN", "program": "our DFT code", "energy_above_hull_meV_per_atom": 6, "magnetic_order": "antiferromagnetic"}, "notes_on_the_results": {"notes": ["The remaining notes are on the crystal's structure and ground state.", "The ground state's band edges weren't searched for again with spin–orbit coupling, so its gap with that may be too wide.", "Without a U, the gap in r²SCAN of a compound with moments on an open d shell can be several times too narrow."]}, "run_times": {"this_property": ["Our DFT code, r²SCAN single point with Bader charges (36 atoms, 64 k-points, spin-polarised): 1.9 min on 16 vCPUs (Intel Xeon)."]}}